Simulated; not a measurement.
{"formula": "Pt2CuGe", "space_group": "Cmcm", "property": "Bader charges", "method": {"name": "r²SCAN, with Bader's analysis of the density", "program": "our DFT code", "known_error": "In our tests on over 100 crystals, our DFT code's and VASP's mean charges of an element differed by 0.01 e in the median, and by about 0.3 e at most, in perchlorates, where our DFT code's match a calculation with all the electrons."}, "notes": ["A Bader charge is not an oxidation state: in a salt it's usually smaller, and in an alloy it also counts how the atoms share the space.", "Our own script averages the atoms' charges, and gives any maximum of the density on a bond between two like atoms of a non-metal or metalloid to those atoms.", "Electrons between the atoms, as in an electride, count as an atom's unless the density has a maximum there.", "The values leave out spin–orbit coupling."], "structure": {"cell": {"a": 3.567, "b": 12.42, "c": 5.471}, "sites": [["Pt", "8f", 0, 0.118, 0.0011], ["Cu", "4c", 0, 0.506, 0.25], ["Ge", "4c", 0, 0.2877, 0.25]], "relaxed_in": "r²SCAN", "starting_structure": "a guess, made by putting other elements into another crystal's structure, and relaxing or resizing it with learned potentials"}, "values": {"mean_charges_e": {"Pt": -0.57, "Cu": 0.36, "Ge": 0.79}, "mean_basin_volumes_Å3": {"Pt": 18.7, "Cu": 10.7, "Ge": 12.5}}, "ground_state": {"method": "r²SCAN", "program": "our DFT code", "energy_above_hull_meV_per_atom": 0, "magnetic_order": "none"}, "run_times": {"this_property": ["Our DFT code, r²SCAN single point with Bader charges (8 atoms, 756 k-points): 36 s on 4 vCPUs (AMD EPYC)."]}}